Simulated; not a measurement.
{"formula": "FrCuGaF6", "space_group": "Imma", "property": "orbital make-up of the electronic states", "method": {"name": "r²SCAN, with Löwdin's projections of the states", "program": "our DFT code", "known_error": "In our tests on 61 crystals, our DFT code and VASP agreed within 0.05 eV on a centre and 1 point on a share nine times in ten, but another choice of orbitals often changes a share by 10 to 60% of itself, and typically moves a centre by 0.1 eV, or by 0.3 for an early metal's d and 0.7 for a metal's p."}, "notes": ["Our DFT code projects the states on free atoms' orbitals, made orthogonal by Löwdin's method, and our own script averages over energy, so counts and shares are approximate.", "A shell's centre is the mean energy of the middle 80% of its filled states, over all its element's atoms, and its marks are the means around their 10% and 90% points. Its count includes its share of the bonds, so a formally empty shell has one too.", "What a shell has below the lowest energy that is counted, as in the 2s bands of N, O and F, is left out, so its count can be short.", "Energies are from the valence-band top, and states are counted down to −12 eV, or −17 for Ga 4s. A shell may have gaps between its marks, so its centre is a mean and needn't be a level. Weight in a distant band can pull a mark far out, and the centre too.", "The shares of the highest filled and the lowest empty state are means over any states that are degenerate with them. Those within 0.3 eV can differ, since a flatter band nearby can outweigh that state.", "The rest of the states lies in shells that aren't named, such as most elements' outer s, or in no orbital, as between the atoms. Most metals' empty p shells aren't projected on, so their neighbours' counts and shares take in part of that weight.", "The values leave out spin–orbit coupling.", "The remaining notes are on the crystal's structure and ground state.", "Nearly all the compounds of Fr from which the hull is built are copies of like elements' compounds, so a missing competing phase is likelier than usual.", "r²SCAN can choose the wrong magnetic order, or give one to a crystal that really has none."], "caution": "The crystal's structure or ground state is in some doubt; see the notes after the results.", "structure": {"cell": {"a": 7.093, "b": 7.413, "c": 10.506}, "sites": [["Fr", "4e", 0, 0.25, 0.6231], ["Cu", "4c", 0.25, 0.25, 0.25], ["Ga", "4a", 0, 0, 0], ["F", "4e", 0, 0.25, 0.3125], ["F", "4e", 0, 0.25, 0.9439], ["F", "16j", 0.1885, 0.047, 0.12]], "relaxed_in": "r²SCAN", "starting_structure": "a guess, made by putting other elements into another crystal's structure, with its cell estimated from like compounds, by learned potentials and a fit to DFT's volumes"}, "values": {"filled_shells": {"Cu 3d": {"electrons_per_atom": 9.1, "centre_eV": -2.11, "lower_mark_eV": -5.1, "upper_mark_eV": -0.5}, "Ga 4s": {"electrons_per_atom": 0.4, "centre_eV": -7.73, "lower_mark_eV": -8.2, "upper_mark_eV": -5.8}, "Ga 4p": {"electrons_per_atom": 0.6, "centre_eV": -5.72, "lower_mark_eV": -6.7, "upper_mark_eV": -4.1}, "F 2p": {"electrons_per_atom": 5.6, "centre_eV": -4.25, "lower_mark_eV": -6.4, "upper_mark_eV": -2.8}}, "shares_within_0.3_eV_of_the_valence_band_top_percent": {"Cu 3d": 78, "F 2p": 20, "the rest": 2}, "shares_within_0.3_eV_of_the_conduction_band_bottom_percent": {"Cu 3d": 77, "F 2p": 19, "the rest": 4}, "shares_of_the_highest_filled_state_percent": {"Cu 3d": 76, "F 2p": 22, "the rest": 2}, "shares_of_the_lowest_empty_state_percent": {"Cu 3d": 78, "F 2p": 17, "Ga 4s": 1, "the rest": 4}}, "ground_state": {"method": "r²SCAN", "program": "our DFT code", "energy_above_hull_meV_per_atom": 0, "magnetic_order": "antiferromagnetic"}, "notes_on_the_results": {"notes": ["The remaining notes are on the crystal's structure and ground state.", "Without a U, the gap in r²SCAN of a compound with moments on an open d shell can be several times too narrow."]}, "run_times": {"this_property": ["Our DFT code, r²SCAN single point with density of states (18 atoms, 5×5×5 k-mesh, 11×11×11 k-mesh for the density of states, spin-polarised): 3.6 min on 16 vCPUs (Intel Xeon)."]}}